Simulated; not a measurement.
{"material": "amorphous Al₄₇Si₂₉Ta₁₉Ti₅ oxide", "family": "silicate, aluminate and oxynitride glasses", "design": {"Al": 47, "Mg": 0, "Sr": 0, "La": 0, "Y": 0, "Sc": 0, "Ta": 19, "Ti": 5, "nitrogen": 0}, "nominal_atomic_percent": {"Al": 16.43, "Si": 10.14, "Ta": 6.64, "Ti": 1.75, "O": 65.03}, "method": "One small cell of this glass, which a learned potential quenched from the melt. r²SCAN in the DFT code relaxed the atoms without spin, in a cell whose volume the potential had set, and HSE06 was run on the result. A gap lies between a cell's highest filled and lowest empty levels at Γ, so tail and defect states count. The formation energy is from the elements' crystals and O₂ and N₂ molecules, with no correction. The quench is many orders of magnitude faster than any real melt's, and the glass has no hydrogen or pores, so a deposited film may be denser or lighter. This composition may crystallise or unmix when it is really melted.", "check_against_measurements": "None of these values has been checked against measurements.", "atoms_in_the_cell": {"Al": 13, "O": 52, "Si": 8, "Ta": 5, "Ti": 2}, "shows_crystalline_order": false, "formation_energy_ev_per_atom": -3.027, "r2scan_gap_ev": 3.186, "hse06_gap_ev": 4.55, "relaxation": {"converged": true, "steps": 8, "energy_change_ev": -0.158, "largest_force_left_ev_per_angstrom": 0.05}, "structure_from_the_learned_potential": {"cubic_cell_side_angstrom": 10.353, "positions_angstrom": {"Al": [[3.43, 3.145, 7.336], [8.412, 9.611, 5.236], [0.631, 5.076, 6.223], [9.716, 8.946, 2.342], [6.987, 8.945, 2.477], [9.912, 6.414, 8.944], [4.019, 3.925, 2.718], [2.447, 10.309, 0.676], [2.751, 6.824, 0.083], [2.682, 9.293, 3.955], [0.066, 1.343, 0.734], [0.635, 7.851, 6.24], [7.913, 8.96, 9.862]], "O": [[2.434, 5.994, 1.544], [0.334, 9.918, 0.758], [0.144, 4.616, 2.931], [2.52, 8.559, 0.302], [1.904, 9.289, 5.543], [6.515, 5.386, 10.353], [7.143, 4.503, 6.221], [6.167, 6.254, 7.906], [4.24, 6.545, 9.676], [4.212, 9.643, 7.257], [8.968, 5.104, 9.455], [8.271, 8.897, 1.237], [5.34, 6.319, 5.454], [5.786, 7.754, 2.912], [1.13, 6.748, 9.692], [0.952, 1.254, 6.99], [6.778, 9.708, 5.884], [8.295, 1.988, 7.386], [1.046, 6.381, 5.105], [1.737, 1.789, 0.749], [4.384, 2.328, 3.305], [0.332, 10.111, 3.321], [3.045, 4.988, 3.792], [6.151, 0.108, 2.341], [4.002, 1.045, 0.578], [0.305, 7.484, 2.552], [1.42, 8.529, 7.742], [4.278, 10.112, 4.396], [6.496, 7.997, 9.775], [8.325, 8.976, 3.61], [0.063, 6.285, 7.288], [7.702, 0.237, 9.291], [3.57, 1.533, 6.583], [9.399, 8.118, 9.266], [8.323, 3.427, 3.961], [8.335, 4.07, 1.402], [9.791, 2.042, 2.378], [2.831, 10.148, 2.419], [8.908, 1.032, 4.841], [3.119, 2.806, 8.987], [2.01, 0.05, 9.152], [9.547, 8.715, 6.08], [5.378, 5.026, 2.837], [3.024, 7.582, 3.668], [6.19, 1.938, 5.606], [4.632, 4.278, 6.985], [3.588, 3.669, 1.079], [9.627, 1.94, 9.731], [7.291, 2.973, 9.597], [1.896, 3.753, 6.529], [0.983, 2.073, 4.508], [9.927, 3.603, 6.075]], "Si": [[5.821, 6.583, 9.465], [9.21, 3.669, 2.656], [7.775, 4.394, 10.254], [3.158, 2.452, 0.178], [10.18, 1.173, 3.812], [8.205, 1.732, 9.007], [5.791, 5.314, 6.68], [0.844, 2.538, 6.059]], "Ta": [[7.85, 2.834, 5.741], [5.187, 0.306, 5.936], [4.683, 6.491, 3.719], [2.363, 10.257, 7.271], [1.419, 6.078, 3.091]], "Ti": [[0.914, 8.702, 9.562], [4.515, 0.766, 2.513]]}}, "structure_relaxed_by_dft": {"cubic_cell_side_angstrom": 10.353, "positions_angstrom": {"Al": [[3.441, 3.135, 7.33], [8.412, 9.601, 5.24], [0.611, 5.072, 6.238], [9.7, 8.943, 2.347], [6.984, 8.935, 2.48], [9.871, 6.428, 8.957], [4.063, 3.914, 2.699], [2.462, 10.301, 0.682], [2.736, 6.818, 0.065], [2.72, 9.258, 3.952], [0.08, 1.363, 0.728], [0.594, 7.818, 6.253], [7.895, 8.965, 9.853]], "O": [[2.377, 5.98, 1.515], [0.339, 9.935, 0.736], [0.154, 4.624, 2.931], [2.503, 8.547, 0.295], [1.915, 9.285, 5.532], [6.483, 5.394, 0.033], [7.142, 4.488, 6.261], [6.193, 6.252, 7.922], [4.218, 6.522, 9.655], [4.202, 9.615, 7.202], [8.929, 5.115, 9.455], [8.265, 8.887, 1.234], [5.357, 6.311, 5.461], [5.761, 7.763, 2.905], [1.111, 6.787, 9.67], [0.983, 1.266, 6.986], [6.777, 9.729, 5.888], [8.242, 2.029, 7.428], [1.039, 6.377, 5.121], [1.759, 1.774, 0.741], [4.445, 2.308, 3.257], [0.301, 10.129, 3.304], [3.087, 4.997, 3.759], [6.203, 0.131, 2.352], [4.023, 1.037, 0.578], [0.322, 7.501, 2.572], [1.382, 8.554, 7.729], [4.325, 10.076, 4.373], [6.469, 8.001, 9.792], [8.319, 8.949, 3.622], [0.026, 6.276, 7.302], [7.678, 0.249, 9.298], [3.594, 1.524, 6.58], [9.399, 8.139, 9.264], [8.309, 3.47, 3.971], [8.336, 4.087, 1.412], [9.786, 2.06, 2.38], [2.862, 10.117, 2.423], [8.916, 1.04, 4.868], [3.129, 2.788, 8.981], [2.05, 0.018, 9.141], [9.528, 8.711, 6.104], [5.416, 5.033, 2.832], [2.999, 7.539, 3.647], [6.195, 1.956, 5.603], [4.633, 4.284, 6.99], [3.609, 3.671, 1.061], [9.613, 1.972, 9.748], [7.255, 2.98, 9.63], [1.911, 3.758, 6.504], [0.99, 2.068, 4.5], [9.93, 3.584, 6.086]], "Si": [[5.807, 6.578, 9.476], [9.207, 3.694, 2.667], [7.745, 4.403, 10.271], [3.181, 2.446, 0.175], [10.167, 1.186, 3.81], [8.18, 1.751, 9.045], [5.793, 5.32, 6.697], [0.86, 2.544, 6.052]], "Ta": [[7.838, 2.835, 5.76], [5.187, 0.296, 5.923], [4.707, 6.471, 3.722], [2.368, 10.244, 7.256], [1.443, 6.099, 3.092]], "Ti": [[0.905, 8.713, 9.557], [4.56, 0.743, 2.485]]}}, "run_times": ["a learned potential's quench at 7 K/ps in LAMMPS, 4 melts to a run, 4 runs (398 to 400 atoms): 3,611 to 5,152 s each on 4 vCPUs (AMD EPYC).", "a learned potential's quench of 6 small cells in LAMMPS (80 atoms): 191 s on 4 vCPUs (AMD EPYC).", "r²SCAN relaxation, 6 runs (77 to 83 atoms): 30 to 74 s each on 16 vCPUs (AMD EPYC, Intel Xeon).", "r²SCAN single point, 6 runs (77 to 83 atoms): 8 to 14 s each on 16 vCPUs (AMD EPYC, Intel Xeon).", "HSE06 single point, 6 runs (77 to 83 atoms): 14 to 24 s each on 16 vCPUs (AMD EPYC, Intel Xeon)."]}